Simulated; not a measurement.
{"series": "Adsorption of N on the H-ended close-packed faces of group IV", "what_changes": "the crystal", "about": "These values are gathered from the members' own records, and the series may have further members that aren't given here. A pair of members is compared in the methods that have both. The methods disagree on it if two put it in opposite orders, each by more than any stated margin, and it's otherwise too close to tell if one is within that margin. Signs are counted likewise. A percentage is null where the mean size is within the margin. Agreement between methods doesn't show that they're right.", "quantities": [{"quantity": "adsorption energy, in eV", "methods_and_checks": ["Plane-wave PAW DFT, with one adsorbate in a periodic slab's cell. A learned potential proposed the poses, r²SCAN+rVV10 relaxed the best, and the other functionals took its lowest structure, which they relaxed again on metals and left as it was elsewhere, so another form may be lower in them. Each value is for the lowest structure found in which the adsorbate stays whole, counted from the clean slab and the free adsorbate, and is negative for binding. A member that reacted in every start, or in effect in its lowest structure, is missing. Reactions weren't searched for and no barrier was calculated, so a member with no remark on a lower product may be only metastable too. Members can also differ in their cell, as each one's coverage shows, and unlike surfaces in their slab's thickness and in how fully they're ended."], "members": [{"member": "diamond(111), with one H on each top C atom", "note": "1.1 per nm²; no bond to the surface; the search also met a lower product of a reaction, at -2.82 eV in r²SCAN+rVV10; its class is unchecked against measurements", "r²SCAN+rVV10": -0.1, "rev-vdW-DF2": -0.12, "RPBE-D3": -0.12, "HSE06-D3": -0.08, "ωB97M-V": -0.08}, {"member": "4H-SiC(000-1), with one H on each top C atom", "note": "1.0 per nm²; N bonded to the surface's Si at 1.74 Å, with 2 Si–C bonds of the slab opened; its class is unchecked against measurements", "r²SCAN+rVV10": -2.15, "rev-vdW-DF2": -2.37, "RPBE-D3": -2.08, "HSE06-D3": -2.23, "ωB97M-V": -2.06}, {"member": "4H-SiC(0001), with one H on each top Si atom", "note": "1.0 per nm²; N bonded to the surface's Si at 1.75 Å, with 2 Si–C bonds of the slab opened; the search also met a lower product of a reaction, at -3.68 eV in r²SCAN+rVV10; its class is unchecked against measurements", "r²SCAN+rVV10": -1.83, "rev-vdW-DF2": -2.11, "RPBE-D3": -1.79, "HSE06-D3": -1.83, "ωB97M-V": -1.72}, {"member": "Si(111), with one H on each top Si atom", "note": "0.9 per nm²; N bonded to the surface's Si at 1.73 Å, reaching below the outermost atoms; the search also met a lower product of a reaction, at -4.08 eV in r²SCAN+rVV10; its class is unchecked against measurements", "r²SCAN+rVV10": -4.05, "rev-vdW-DF2": -4.31, "RPBE-D3": -3.85, "HSE06-D3": -4.03, "ωB97M-V": -4.07}, {"member": "Ge(111), with one H on each top Ge atom", "note": "0.8 per nm²; N bonded to the surface's Ge at 1.81 Å, with 1 Ge–Ge bond of the slab opened; the search also met a lower product of a reaction, at -3.39 eV in r²SCAN+rVV10; its class is unchecked against measurements", "r²SCAN+rVV10": -2.56, "rev-vdW-DF2": -2.84, "RPBE-D3": -2.57, "HSE06-D3": -2.45, "ωB97M-V": -2.34}], "agreement": {"margin": 0.05, "all methods": {"on_each_member's_sign": {"agree": 5, "disagree": 0}, "on_each_pair's_order": {"agree": 10, "disagree": 0}}, "rev-vdW-DF2 against r²SCAN+rVV10": {"on_each_member's_sign": {"agree": 5, "disagree": 0}, "on_each_pair's_order": {"agree": 10, "disagree": 0}, "mean_difference": -0.212, "mean_absolute_difference_as_percent_of_the_mean_size": 9.9, "mean_absolute_difference_in_changes_between_members_as_percent_of_their_mean_size": 6.7}, "RPBE-D3 against r²SCAN+rVV10": {"on_each_member's_sign": {"agree": 5, "disagree": 0}, "on_each_pair's_order": {"agree": 10, "disagree": 0}, "mean_difference": 0.056, "mean_absolute_difference_as_percent_of_the_mean_size": 3.2, "mean_absolute_difference_in_changes_between_members_as_percent_of_their_mean_size": 6.0}, "HSE06-D3 against r²SCAN+rVV10": {"on_each_member's_sign": {"agree": 5, "disagree": 0}, "on_each_pair's_order": {"agree": 10, "disagree": 0}, "mean_difference": 0.014, "mean_absolute_difference_as_percent_of_the_mean_size": 2.2, "mean_absolute_difference_in_changes_between_members_as_percent_of_their_mean_size": 4.6}, "ωB97M-V against r²SCAN+rVV10": {"on_each_member's_sign": {"agree": 5, "disagree": 0}, "on_each_pair's_order": {"agree": 10, "disagree": 0}, "mean_difference": 0.084, "mean_absolute_difference_as_percent_of_the_mean_size": 4.3, "mean_absolute_difference_in_changes_between_members_as_percent_of_their_mean_size": 6.6}}}]}